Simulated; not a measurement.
{"series": "Core-level shifts of Zr in bixbyite Y₂O₃", "what_changes": "its site, its partner and the charge", "about": "These values are gathered from the members' own records, and the series may have further members that aren't given here. A pair of members is compared in the methods that have both. The methods disagree on it if two put it in opposite orders, each by more than any stated margin, and it's otherwise too close to tell if one is within that margin. Signs are counted likewise. A percentage is null where the mean size is within the margin. Agreement between methods doesn't show that they're right.", "quantities": [{"quantity": "its Zr 3d shift, against the line of Zr_Y(+1) in the same crystal, in eV", "methods_and_checks": ["Each is a ΔSCF shift in VASP, with a whole core hole, on r²SCAN's structure in a cell of 160 sites, and is positive for a higher binding energy. A small v is a vacancy. This method missed its lab check: r²SCAN's shifts of hosts' atoms were a mean 56% off those measured for the same bonds at surfaces, at interfaces and in films, mostly too large at charged defects and too small at neutral ones, and its shifts of guests were 89% off. That of Si–H in silicon had the wrong sign, and no metal's line was checked."], "members": [{"member": "Al_Y–Zr_Y(+1)", "note": "The Zr has 6 O at 2.02 to 2.21 Å. The site of Y that holds Zr is of kind 1 of 2, which has 6 O at 2.28 Å in the perfect crystal. The site of Y that holds Al is of kind 2 of 2, which has 6 O at 2.25 to 2.33 Å in the perfect crystal.", "r²SCAN": -0.43, "HSE06": -0.45, "PBEsol": -0.42}, {"member": "Al_Y–Zr_Y(-1)", "note": "The Zr has 6 O at 2.01 to 2.23 Å. The empty site of Y is of kind 2 of 2, which has 6 O at 2.25 to 2.33 Å in the perfect crystal. The site of Y that holds Zr is of kind 2 of 2, which has 6 O at 2.25 to 2.33 Å in the perfect crystal. With the hole the lowest empty level lies only 0.18 eV in PBEsol above the highest filled one, at this k-point, and the far atoms feel only part of the charge that they do of a hole in the perfect crystal (65% in r²SCAN and 64% in PBEsol). So some charge may have fallen towards that hole, or another final state may lie close by, and this shift is less sure.", "r²SCAN": -0.92, "HSE06": -0.86, "PBEsol": -0.89}, {"member": "Ca_Y–Zr_Y(0)", "note": "The Zr has 6 O at 2.06 to 2.23 Å. The site of Y that holds Ca is of kind 1 of 2, which has 6 O at 2.28 Å in the perfect crystal. The site of Y that holds Zr is of kind 2 of 2, which has 6 O at 2.25 to 2.33 Å in the perfect crystal.", "r²SCAN": -0.36, "HSE06": -0.37, "PBEsol": -0.35}, {"member": "F_O–Zr_Y(-2)", "note": "The Zr has 5 O at 2.09 to 2.86 Å. The site of Y that holds Zr is of kind 2 of 2, which has 6 O at 2.25 to 2.33 Å in the perfect crystal. In the search for starts, another spin was too close to this closed shell to tell which is lower. With the hole the far atoms feel only part of the charge that they do of a hole in the perfect crystal (68% in r²SCAN and 67% in PBEsol). So some charge may have fallen towards that hole, or another final state may lie close by, and this shift is less sure.", "r²SCAN": -2.95, "HSE06": -3.17, "PBEsol": -2.59}, {"member": "F_O–Zr_Y(0)", "note": "The Zr has 5 O at 2.07 to 2.41 Å. The site of Y that holds Zr is of kind 2 of 2, which has 6 O at 2.25 to 2.33 Å in the perfect crystal.", "r²SCAN": -2.0, "HSE06": -2.26, "PBEsol": -1.66}, {"member": "Ge_Y–Zr_Y(0)", "note": "The Zr has 6 O at 2.00 to 2.30 Å. The site of Y that holds Ge is of kind 1 of 2, which has 6 O at 2.28 Å in the perfect crystal. The site of Y that holds Zr is of kind 2 of 2, which has 6 O at 2.25 to 2.33 Å in the perfect crystal.", "r²SCAN": -0.71, "HSE06": -0.73, "PBEsol": -0.66}, {"member": "Hf_Y–Zr_Y(0)", "note": "The Zr has 5 O at 2.09 to 2.36 Å. The site of Y that holds Hf is of kind 2 of 2, which has 6 O at 2.25 to 2.33 Å in the perfect crystal. The site of Y that holds Zr is of kind 2 of 2, which has 6 O at 2.25 to 2.33 Å in the perfect crystal.", "r²SCAN": -1.95, "HSE06": -2.21, "PBEsol": -1.63}, {"member": "Si_Y–Zr_Y(0)", "note": "The Zr has 6 O at 2.04 to 2.25 Å. The empty site of Y is of kind 2 of 2, which has 6 O at 2.25 to 2.33 Å in the perfect crystal. The site of Y that holds Zr is of kind 2 of 2, which has 6 O at 2.25 to 2.33 Å in the perfect crystal. With the hole the lowest empty level lies only 0.08 eV in r²SCAN and 0.05 eV in PBEsol above the highest filled one, at this k-point. So some charge may have fallen towards that hole, or another final state may lie close by, and this shift is less sure.", "r²SCAN": -0.6, "HSE06": -0.62, "PBEsol": -0.57}, {"member": "Zr_Y(-1)", "note": "The Zr has 6 O at 2.11 to 2.74 Å. The site of Y that holds Zr is of kind 2 of 2, which has 6 O at 2.25 to 2.33 Å in the perfect crystal.", "r²SCAN": -2.07, "HSE06": -2.31, "PBEsol": -1.75}, {"member": "Zr_Y–H_i(0)", "note": "The Zr has 6 O at 2.07 to 2.15 Å. The site of Y that holds Zr is of kind 1 of 2, which has 6 O at 2.28 Å in the perfect crystal.", "r²SCAN": -0.26, "HSE06": -0.25, "PBEsol": -0.26}, {"member": "Zr_Y–O_i(+1)", "note": "The Zr has 7 O at 2.12 to 2.22 Å. The site of Y that holds Zr is of kind 2 of 2, which has 6 O at 2.25 to 2.33 Å in the perfect crystal.", "r²SCAN": -0.11, "HSE06": -0.11, "PBEsol": -0.12}, {"member": "Zr_Y–O_i(-1)", "note": "The Zr has 7 O at 2.06 to 2.48 Å. The site of Y that holds Zr is of kind 2 of 2, which has 6 O at 2.25 to 2.33 Å in the perfect crystal.", "r²SCAN": -0.62, "HSE06": -0.66, "PBEsol": -0.58}, {"member": "Zr_Y–Zr_Y(0), its first Zr", "note": "The Zr has 6 O at 2.10 to 2.72 Å. The site of Y that holds Zr is of kind 2 of 2, which has 6 O at 2.25 to 2.33 Å in the perfect crystal. The site of Y that holds Zr is of kind 2 of 2, which has 6 O at 2.25 to 2.33 Å in the perfect crystal.", "r²SCAN": -1.54, "HSE06": -1.74, "PBEsol": -1.3}, {"member": "Zr_Y–Zr_Y(0), its second Zr", "note": "The Zr has 6 O at 2.11 to 2.43 Å. The site of Y that holds Zr is of kind 2 of 2, which has 6 O at 2.25 to 2.33 Å in the perfect crystal. The site of Y that holds Zr is of kind 2 of 2, which has 6 O at 2.25 to 2.33 Å in the perfect crystal.", "r²SCAN": -1.41, "HSE06": -1.58, "PBEsol": -1.21}, {"member": "Zr_Y–v_O(+1)", "note": "The Zr has 5 O at 2.08 to 2.22 Å. The site of Y that holds Zr is of kind 2 of 2, which has 6 O at 2.25 to 2.33 Å in the perfect crystal.", "r²SCAN": -1.08, "HSE06": -1.2, "PBEsol": -0.89}, {"member": "Zr_Y–v_O(-1)", "note": "The Zr has 5 O at 2.09 to 2.39 Å. The site of Y that holds Zr is of kind 2 of 2, which has 6 O at 2.25 to 2.33 Å in the perfect crystal. In the search for starts, another spin was too close to this closed shell to tell which is lower. With the hole the lowest empty level lies only 0.16 eV in r²SCAN above the highest filled one, at this k-point. So some charge may have fallen towards that hole, or another final state may lie close by, and this shift is less sure.", "r²SCAN": -2.5, "HSE06": -2.72}, {"member": "Zr_Y–v_Y(-2)", "note": "The Zr has 6 O at 1.99 to 2.29 Å. The empty site of Y is of kind 1 of 2, which has 6 O at 2.28 Å in the perfect crystal. The site of Y that holds Zr is of kind 2 of 2, which has 6 O at 2.25 to 2.33 Å in the perfect crystal.", "r²SCAN": -1.08, "HSE06": -1.11, "PBEsol": -1.04}], "agreement": {"margin": 0.1, "all methods": {"on_each_member's_sign": {"agree": 17, "disagree": 0}, "on_each_pair's_order": {"agree": 125, "disagree": 0, "too_close_to_tell": 11}}, "HSE06 against r²SCAN": {"on_each_member's_sign": {"agree": 17, "disagree": 0}, "on_each_pair's_order": {"agree": 128, "disagree": 0, "too_close_to_tell": 8}, "mean_difference": -0.104, "mean_absolute_difference_as_percent_of_the_mean_size": 9.2, "mean_absolute_difference_in_changes_between_members_as_percent_of_their_mean_size": 13.1}, "PBEsol against r²SCAN": {"on_each_member's_sign": {"agree": 16, "disagree": 0}, "on_each_pair's_order": {"agree": 110, "disagree": 0, "too_close_to_tell": 10}, "mean_difference": 0.136, "mean_absolute_difference_as_percent_of_the_mean_size": 12.1, "mean_absolute_difference_in_changes_between_members_as_percent_of_their_mean_size": 17.3}}}]}